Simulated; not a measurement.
{"subject": "Segregation of Ag to the Σ5 (001) twist boundary of Mo (bcc)", "series": ["Guests at the Σ5 (001) twist boundary of Mo (bcc), in which the guest changes", "Ag at the grain boundaries of Mo (bcc), in which the boundary changes", "Ag at the Σ5 (001) twist boundary of bcc metals, in which the host changes"], "method": "Plane-wave PAW r²SCAN, at a cutoff of 450 eV, with no spin–orbit coupling, zero-point energy or entropy. The periodic cell has 164 sites and one guest for every 0.99 nm² of the boundary, 10.0 Å from its images. Its size is fixed, and its second boundary, whose atoms are held, is 13.1 Å away. The learned potential PET-MAD proposed forms at the boundary from 29 starts. r²SCAN relaxed 7 of those forms, mostly the likeliest to be lowest. The perfect crystal, in a cell of 128 sites, was searched likewise. The starts had the guest both on sites and in holes, and an atom that it replaces goes to the perfect crystal. The boundary has more symmetry than the whole cell, so some of the forms that were relaxed may be near copies. Only the lowest of any that match is listed. A guest beside a vacancy wasn't tried, and a large one may lie lower there. Relaxations ran to 0.015 eV/Å, looser than the program's default, on 4 k-points with a Gaussian smearing of 0.25 eV. Each energy is a single point on 22 k-points, at a smearing of 0.15 eV, with a search for lower electronic states, extrapolated to no smearing. In those the program solves a few k-points and interpolates to the rest, which isn't its default, and the search's trials take a coarser mesh. The other cells' meshes are about as dense. The other methods are such single points on r²SCAN's lowest structures, scaled to their own volume of Mo: PBEsol (330 eV, lengths × 0.9932) and RPBE (330 eV, lengths × 1.008). Neighbours are an element's atoms up to 1.25 times as far as its nearest. A segregation energy is a form's energy less that of the guest's lowest form in the perfect crystal, so a negative one means that the boundary binds it. Whether the guest would dissolve or precipitate isn't tested.", "known_errors": "In our tests on 14 cases in metals, twice the area moved the lowest segregation energy by 0.04 eV on average (6% of the mean size, and at most 0.20 eV), and the change in the work of separation by 0.05 eV on average (5% of the mean size, and at most 0.39 eV). Harder searches on other potentials found a form over 0.05 eV lower, in the bulk or at the boundary, in none of 40 random cases, and on the faces in 1 of 40.", "lab_check": "This sort missed its lab check, of segregation energies in metals. Differences between guests' enthalpies in one metal were off by 0.43 eV, or 139% of their measured size. The median of three of our higher-energy boundaries stood for a polycrystal. Ours is the lowest site's energy at 0 K, while a measurement is made hot, and averages over many sites.", "clean_boundary": {"method": "r²SCAN", "crystal": "bcc", "sigma": 5, "disorientation_deg": 36.87, "energy_J_m2": 2.285, "excess_volume_A": 0.18, "work_of_separation_J_m2": 4.71, "roomiest_hole_radius_A": 2.09, "roomiest_hole_radius_in_the_bulk_A": 1.76, "repeat_in_coincidence_cells": 1, "found_by": "A search of 1,030 trials on interatomic potentials, ranked by the learned PET-MAD, varied the grains' slide, the boundary's number of atoms and its repeat, at the crystal's composition. r²SCAN relaxed the lowest candidates, and this is the lowest of those that ended soundly, or the simplest that ties with it. Another form lies within 3% of its energy."}, "in_the_perfect_crystal": [{"form": "in place of Mo", "r²SCAN": {"site_without_the_guest": {"neighbours": "14 Mo at a mean 2.91 Å", "Voronoi_volume_A3": 15.6}, "guest_to_neighbours_A": {"Mo": [2.79, 2.79, 2.79, 2.79, 2.79, 2.79, 2.79, 2.79, 3.11, 3.11, 3.12, 3.12, 3.12, 3.12]}, "guest_Voronoi_volume_A3": 16.3, "largest_move_of_the_host_A": 0.06, "guest_Bader_charge_e": -0.61}}], "at_the_boundary": [{"form": "in place of Mo, 1.9 Å from the plane", "r²SCAN": {"site_without_the_guest": {"neighbours": "11 Mo at a mean 2.83 Å", "Voronoi_volume_A3": 15.9}, "guest_to_neighbours_A": {"Mo": [2.58, 2.69, 2.74, 2.79, 2.86, 2.91, 2.93, 2.97, 3.04, 3.08, 3.1, 3.14]}, "guest_Voronoi_volume_A3": 17.1, "largest_move_of_the_host_A": 0.37, "guest_Bader_charge_e": -0.66, "segregation_energy_eV": -0.98}}, {"form": "in place of Mo, on the plane (the roomiest site)", "r²SCAN": {"site_without_the_guest": {"neighbours": "12 Mo at a mean 2.93 Å", "Voronoi_volume_A3": 17.3}, "guest_to_neighbours_A": {"Mo": [2.7, 2.7, 2.87, 2.87, 2.89, 2.89, 2.9, 2.9, 3.03, 3.04, 3.22, 3.23]}, "guest_Voronoi_volume_A3": 17.7, "largest_move_of_the_host_A": 0.19, "guest_Bader_charge_e": -0.55, "segregation_energy_eV": -0.94}}, {"form": "in place of Mo, 0.4 Å from the plane", "r²SCAN": {"site_without_the_guest": {"neighbours": "10 Mo at a mean 2.78 Å", "Voronoi_volume_A3": 15.8}, "guest_to_neighbours_A": {"Mo": [2.58, 2.65, 2.74, 2.74, 2.76, 2.79, 2.92, 2.97, 3.0, 3.02, 3.19]}, "guest_Voronoi_volume_A3": 16.6, "largest_move_of_the_host_A": 0.23, "guest_Bader_charge_e": -0.74, "segregation_energy_eV": -0.8}}, {"form": "in place of Mo, 1.9 Å from the plane (the tightest site)", "r²SCAN": {"site_without_the_guest": {"neighbours": "13 Mo at a mean 2.87 Å", "Voronoi_volume_A3": 15.3}, "guest_to_neighbours_A": {"Mo": [2.74, 2.74, 2.75, 2.75, 2.76, 2.77, 2.77, 2.77, 3.02, 3.02, 3.04, 3.26, 3.26]}, "guest_Voronoi_volume_A3": 16.0, "largest_move_of_the_host_A": 0.19, "guest_Bader_charge_e": -0.7, "segregation_energy_eV": -0.57}}], "lowest_form": {"segregation_energy_eV": {"r²SCAN": -0.98, "PBEsol": -0.87, "RPBE": -0.87}, "agreement": "The methods agree on the sign. In r²SCAN, PBEsol and RPBE the boundary binds the guest. They span 0.11 eV, or 11% of the largest."}, "cohesion": {"method": "The cell is parted at the weakest cut that was found for the clean boundary (others may be as weak) by 13 Å of vacuum, with a dipole correction, and relaxed. The change in the work of separation is the guest's energy on the faces less that in its lowest form at the boundary (Rice and Wang's measure), so a positive one strengthens it and a negative one embrittles it. This is ideal brittle parting, with no plasticity, and it matters only as far as the guest gathers there. r²SCAN relaxed 4 of the potential's forms on the faces.", "lab_check": "This sort passed its lab check, of the sign of a guest's effect on cohesion in metals. Most of those measurements are loose, and the size of the change is unchecked.", "doubts": ["Some of these results are doubtful; see the notes after them."], "with_the_guest_in_its_lowest_form_on_or_just_under_either_face": {"form": "in place of Mo, 0.3 Å beyond the outermost plane of a face", "r²SCAN": {"site_without_the_guest": {"neighbours": "8 Mo at a mean 2.83 Å"}, "guest_off_that_site_A": 0.38, "guest_to_neighbours_A": {"Mo": [2.83, 2.85, 2.86, 2.88, 3.1, 3.11, 3.26, 3.26, 3.33]}, "largest_move_of_the_host_A": 0.43, "guest_Bader_charge_e": -0.42, "change_in_work_function_eV": -0.11, "segregation_energy_eV": -2.56}, "change_in_work_of_separation_eV_per_guest": {"r²SCAN": -1.59, "PBEsol": -1.66, "RPBE": -1.72}, "at_this_coverage": {"r²SCAN": {"J_m2": -0.26, "percent_of_the_clean_work": -5.4}}, "agreement": "The methods agree on the sign. In r²SCAN, PBEsol and RPBE it lowers the work of separation of the boundary. They span 0.13 eV, or 8% of the largest."}, "with_the_guest_left_where_that_cut_finds_it": {"form": "in place of Mo, 0.3 Å beyond the outermost plane of a face", "r²SCAN": {"site_without_the_guest": {"neighbours": "7 Mo at a mean 2.80 Å"}, "guest_off_that_site_A": 0.38, "guest_to_neighbours_A": {"Mo": [2.83, 2.85, 2.86, 2.88, 3.1, 3.11, 3.24, 3.27, 3.34]}, "largest_move_of_the_host_A": 0.4, "guest_Bader_charge_e": -0.43, "change_in_work_function_eV": -0.12, "segregation_energy_eV": -2.53}, "change_in_work_of_separation_eV_per_guest": {"r²SCAN": -1.55, "PBEsol": -1.63, "RPBE": -1.69}, "at_this_coverage": {"r²SCAN": {"J_m2": -0.25, "percent_of_the_clean_work": -5.3}}, "agreement": "The methods agree on the sign. In r²SCAN, PBEsol and RPBE it lowers the work of this parting, which isn't the easiest. They span 0.14 eV, or 8% of the largest."}, "notes_on_the_results": {"doubts": ["The host's moves on the faces count from a stored cell, which moves by up to 0.5 Å with no guest."]}}, "structure": {"about": "The lowest form at the boundary, relaxed in r²SCAN, in Å, from the guest outwards. The boundary is normal to z.", "cell": [[9.964, 0.0, 0.0], [0.0, 9.964, 0.0], [-1.984, 1.984, 26.197]], "atoms": "Ag 0.00 0.00 0.00; Mo 0.84 0.53 2.38; Mo -1.94 -0.94 -1.60; Mo 1.14 -1.94 -1.57; Mo -0.88 2.14 -1.55; Mo 2.13 1.08 -1.58; Mo -0.94 2.32 1.49; Mo -0.77 -2.83 -0.06; Mo 2.86 -0.77 0.15; Mo -2.84 1.08 -0.08; Mo -2.23 -0.35 2.10; Mo 0.09 0.08 -3.09; Mo 1.25 2.88 0.14; Mo 1.31 -2.45 1.98; Mo -0.41 -1.40 3.76; Mo -3.67 -2.06 0.16; Mo -1.61 -3.34 2.24; Mo 3.33 1.65 2.26; Mo -0.89 -2.91 -3.12; Mo -1.48 1.51 3.83; Mo -2.89 1.07 -3.14; Mo 2.10 -3.92 -0.09; Mo 3.09 -0.92 -3.08; Mo 1.11 3.06 -3.08; Mo 2.72 -0.56 3.60; Mo -2.05 4.23 0.16; Mo 4.21 2.14 -0.05; Mo 1.44 2.73 3.60; Mo -3.81 2.62 1.87; Mo 0.16 4.80 1.47; Mo 4.06 -2.65 1.46; Mo -4.86 -0.17 1.45; Mo -2.88 -3.91 -1.54; Mo -1.90 -0.91 -4.70; Mo -3.86 3.06 -1.54; Mo 0.10 -4.93 -1.51; Mo 1.10 -1.92 -4.69; Mo -0.89 2.07 -4.68; Mo 4.11 -2.86 -1.51; Mo 2.09 1.07 -4.68; Mo 5.07 0.03 -1.50; Mo -3.89 -1.93 -3.08; Mo 3.08 4.07 -1.55; Mo 0.62 0.59 5.30; Mo 2.10 -3.91 -3.14; Mo -1.89 4.08 -3.08; Mo -3.51 -2.27 3.60; Mo 4.10 2.07 -3.12; Mo 3.01 4.52 1.85; Mo 0.66 -4.30 3.80; Mo -4.37 0.67 3.82; Mo -2.39 -0.42 5.31; Mo 1.59 -2.38 5.29; Mo -2.24 4.43 3.60; Mo 3.54 -3.50 3.80; Mo 0.10 0.07 -6.27; Mo -0.40 3.58 5.29; Mo -1.43 -3.39 5.26; Mo -4.13 -4.47 2.26; Mo 3.54 1.58 5.28; Mo -2.89 -3.90 -4.68; Mo 0.10 -4.91 -4.67; Mo -3.88 3.07 -4.68; Mo -3.41 2.60 5.29; Mo 4.08 -2.91 -4.68; Mo 5.08 0.07 -4.66; Mo 3.09 4.06 -4.69; Mo -0.90 -2.91 -6.24; Mo 4.57 3.58 3.81; Mo -2.89 1.09 -6.29; Mo 3.09 -0.92 -6.24; Mo -0.40 -1.41 6.87; Mo -4.97 -4.97 -0.06; Mo 1.10 3.07 -6.23; Mo -1.40 1.58 6.88; Mo 2.60 -0.42 6.83; Mo 2.60 4.56 5.30; Mo 1.58 2.58 6.82; Mo -3.88 -1.92 -6.22; Mo -5.38 -1.41 5.29; Mo -1.89 4.06 -6.23; Mo 2.09 -3.90 -6.28; Mo 5.08 -4.90 -3.13; Mo 4.08 2.07 -6.24; Mo -3.40 -2.40 6.82; Mo -1.89 -0.88 -7.83; Mo 1.09 -1.91 -7.82; Mo -4.35 -4.39 5.28; Mo -0.91 2.04 -7.83; Mo 2.07 1.08 -7.81; Mo 0.59 -4.39 6.86; Mo -4.39 0.59 6.87; Mo 3.58 -3.41 6.87; Mo 0.60 0.58 8.43; Mo -2.39 4.57 6.83; Mo -2.39 -0.42 8.44; Mo 1.59 -2.40 8.43; Mo -0.40 3.57 8.43; Mo -1.40 -3.40 8.42; Mo -2.91 -3.90 -7.81; Mo 0.12 -4.90 -7.81; Mo -3.89 3.07 -7.82; Mo 3.58 1.58 8.42; Mo 4.08 -2.95 -7.83; Mo 5.10 0.08 -7.81; Mo 3.09 4.11 -7.83; Mo -5.38 3.58 6.88; Mo -3.39 2.58 8.43; Mo 5.08 -4.91 -6.28; Mo 0.25 -0.07 -9.50; Mo -1.01 -2.97 -9.30; Mo 1.09 3.07 -9.28; Mo 3.19 -0.85 -9.30; Mo 2.59 4.57 8.44; Mo -3.05 1.23 -9.49; Mo -5.38 -1.41 8.43; Mo -0.39 -1.42 10.03; Mo -3.89 -1.91 -9.28; Mo -1.41 1.58 10.03; Mo 3.98 2.01 -9.30; Mo 2.59 -0.41 9.98; Mo -1.79 4.13 -9.30; Mo 1.94 -3.75 -9.49; Mo 1.59 2.57 9.97; Mo -3.39 -2.41 9.97; Mo -4.39 0.58 9.99; Mo -4.38 5.56 8.43; Mo -0.84 1.83 -10.83; Mo -1.96 -0.67 -10.83; Mo 3.58 -3.41 10.03; Mo -2.39 4.57 9.98; Mo 0.59 5.56 9.99; Mo 2.01 1.50 -11.22; Mo 0.56 0.57 11.58; Mo -2.35 -0.42 11.58; Mo -0.16 -2.47 -11.61; Mo 2.34 -1.35 -11.61; Mo 1.59 -2.41 11.57; Mo -5.37 3.57 10.03; Mo 5.23 -5.05 -9.50; Mo 4.14 -3.15 -10.83; Mo -0.39 3.54 11.56; Mo -2.97 -3.48 -11.22; Mo -1.40 -3.39 11.56; Mo 3.58 1.59 11.56; Mo -3.39 2.57 11.57; Mo 5.15 -0.34 -11.22; Mo 0.17 -5.32 -11.22; Mo -2.65 3.63 -11.61; Mo 3.02 -5.65 -10.83; Mo 2.63 4.57 11.58; Mo 4.82 2.51 -11.61; Mo -5.38 -1.44 11.56; Mo 0.44 -0.26 -12.95; Mo 2.66 -0.32 13.05; Mo 1.60 2.57 13.03; Mo -3.24 1.43 -12.95; Mo 1.74 -3.55 -12.95; Mo -4.42 5.55 11.58; Mo -3.39 -2.42 13.03; Mo -4.45 0.47 13.05; Mo -2.32 4.66 13.05; Mo 0.53 5.45 13.05; Mo 5.42 -5.24 -12.95"}, "run_times": ["relaxations with the learned potential PET-MAD, which propose the guest's sites, 3 runs (128 to 164 atoms): 97 to 325 s each on 16 vCPUs (AMD EPYC).", "r²SCAN relaxation, 4 runs (128 to 129 atoms): 177 to 557 s each on 8 vCPUs (AMD EPYC).", "r²SCAN single point, with a search for lower electronic states, in the DFT code, 2 runs (128 to 164 atoms): 340 to 1,461 s each on 16 vCPUs (AMD EPYC).", "r²SCAN single point, with a search for lower electronic states, in the DFT code, 2 runs (128 to 164 atoms): 37 to 82 s each on one H200.", "PBEsol stresses of the perfect crystal, for its lattice, in the DFT code (1 atoms): 5 s on 16 vCPUs (AMD EPYC).", "PBEsol single point, with a search for lower electronic states, in the DFT code (128 atoms): 274 s on 16 vCPUs (AMD EPYC).", "PBEsol single point, with a search for lower electronic states, in the DFT code, 3 runs (128 to 164 atoms): 21 to 36 s each on one H200.", "RPBE stresses of the perfect crystal, for its lattice, in the DFT code (1 atoms): 4 s on 16 vCPUs (AMD EPYC).", "RPBE single point, with a search for lower electronic states, in the DFT code (128 atoms): 205 s on 16 vCPUs (AMD EPYC).", "RPBE single point, with a search for lower electronic states, in the DFT code, 4 runs (128 to 164 atoms): 17 to 35 s each on one H100.", "r²SCAN relaxation, 9 runs (164 atoms): 340 to 1,283 s each on 16 vCPUs (AMD EPYC, AMD EPYC 9755, Intel Xeon).", "r²SCAN single point, with a search for lower electronic states, in the DFT code, 9 runs (164 atoms): 42 to 116 s each on one H100.", "PBEsol single point, with a search for lower electronic states, in the DFT code, 3 runs (164 atoms): 23 to 36 s each on one H100.", "RPBE single point, with a search for lower electronic states, in the DFT code, 2 runs (164 atoms): 23 to 36 s each on one H200.", "r²SCAN relaxation (164 atoms): 37 s on one H200.", "r²SCAN relaxation, 6 runs (164 atoms): 24 to 66 s each on one H100."]}